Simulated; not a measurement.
{"formula": "InAtBr2", "space_group": "C2/m", "property": "band gap", "method": {"name": "HSE06, without phonons or spin–orbit coupling, but for the values that name the coupling", "program": "dft", "known_error": "We have no test against measurement on compounds of Po or At, and in our tests on 56 of Tl, Pb or Bi, HSE06 without spin–orbit coupling missed the measured gap by 0.5 eV on average, and was usually too wide."}, "notes": ["The change that spin–orbit coupling makes to the gap is from HSE06 made self-consistent with it.", "In our tests on 16 gaps under 4 eV, HSE06 with the coupling was 0.2 eV narrower than measured on average, and it can be 1 eV narrower in an ionic crystal.", "Coordinates of k are in the reciprocal axes of the conventional cell.", "The remaining notes are on the crystal's structure and ground state.", "Nearly all the compounds of At from which the hull is built are copies of like elements' compounds, so a missing competing phase is likelier than usual.", "Spin–orbit coupling, left out unless a result names it, is strong in At. In our r²SCAN tests it raised four astatides' formation energies by 0.2 eV per At atom, lowered KAtF₄'s by as much, and narrowed the astatides' gaps by up to 0.9 eV."], "structure": {"cell": {"a": 6.785, "b": 12.531, "c": 6.784, "beta": 104.19}, "sites": [["In", "4g", 0, 0.1668, 0], ["At", "4i", 0.2297, 0, 0.2735], ["Br", "8j", 0.2283, 0.3193, 0.2346]], "relaxed_in": "r²SCAN+rVV10", "starting_structure": "a guess, made by putting other elements into another crystal's structure, with its cell estimated from like compounds, by learned potentials and a fit to DFT's volumes"}, "values": {"band_gap_eV": 2.32, "gap_type": "indirect", "valence_top_at": "zone-boundary point k = (0, 1, 0)", "conduction_bottom_at": "Γ", "least_direct_gap_eV": 2.6, "least_direct_gap_at": "Γ", "band_gap_with_spin_orbit_eV": 1.73, "least_direct_gap_with_spin_orbit_eV": 1.92}, "ground_state": {"method": "r²SCAN+rVV10", "program": "dft", "energy_above_hull_meV_per_atom": 3, "band_gap_eV": 1.93, "band_gap_with_spin_orbit_eV": 1.38, "magnetic_order": "none"}, "run_times": {"this_property": ["HSE06 single point with band energies, 2 runs (8 atoms): 17 s (36 k-points, bands at 7 k-points) and 28 s (18 k-points, bands at 1 k-point) on 16 vCPUs.", "HSE06+SOC single point with band energies (8 atoms, 18 k-points, bands at 1 k-point): 2.4 min on 16 vCPUs (AMD EPYC).", "Together these used 50 vCPU-minutes."]}}